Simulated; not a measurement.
{"property": "segregation of a dopant, solute or vacancy to a planar fault", "host": "AlN", "host_structure": "wurtzite", "fault": "I1 stacking fault on (0 0 0 1)", "guest": "interstitial He, neutral", "series": ["Interstitials at the I1 stacking fault on (0 0 0 1) in wurtzite AlN"], "definition": "A segregation energy is that of the cell with the guest at a site, less that with it at the reference, 12.3 Å from the fault's middle. A negative one means that the fault binds the guest. The record is for this charge alone, which needn't be the stable one.", "method": "r²SCAN, with plane waves and PAW, in a fixed periodic cell of 264 sites, in which the faults lie 27 Å apart and the guest 10.8 Å from its images. The learned potential PET-MAD, which knows no charge, relaxed 35 starts, in the empty spheres and bonds near the fault and far from it. r²SCAN relaxed every atom from 7 starts, among them the potential's lowest forms, shaken and without symmetry. The plane waves faded out smoothly about a cutoff of 510 eV, with Gaussian smearing of 0.01 eV, and energies are taken to zero width. The k-mesh was 2×2×1, shifted off Γ. The DFT code's search for lower electronic states ran on each final structure, and included magnetic ones. HSE06 and PBEsol repeated the main sites as single points on r²SCAN's structures, at 480 and 480 eV. The structures were scaled by 1.002 for PBEsol, which brings the pure host to that functional's own volume. There is no spin–orbit coupling, and no vibration or temperature. Neighbours are listed out to 2.30 Å, or to 1.22 times the nearest one's distance if that is more.", "known_errors": "No segregation energy has been checked against a measurement. Wider or longer cells moved ten guests' energies by 0.003 eV (3%) on average, and at most by 0.019. A search with about three times the starts, and harder shakes, changed one of 32 cases drawn at random by over 0.01 eV: an interstitial H, by 0.08. None of those guests had a lone pair.", "segregation_energy_on_the_lowest_site_found_in_the_fault's_own_layers_eV": {"r2SCAN": 0.323, "HSE06": 0.322, "PBEsol": 0.329}, "agreement": "The methods agree on the sign. They span 0.007, or 2% of their mean size.", "lowest_site_near_the_fault": {"height_ang": 2.32, "segregation_energy_eV": {"r2SCAN": -0.005, "HSE06": -0.005, "PBEsol": -0.003}}, "sites": [{"height_ang": -0.3, "segregation_energy_eV": {"r2SCAN": 0.323, "HSE06": 0.322, "PBEsol": 0.329}, "r2SCAN": {"neighbours_ang": "1 Al at 1.912, 3 Al at 1.961, 6 N at 2.206", "bader_charge_e": -0.12, "gap_on_a_mesh_that_misses_the_band_edges_eV": 5.23}}, {"height_ang": 0.34, "segregation_energy_eV": {"r2SCAN": 1.182}, "r2SCAN": {"neighbours_ang": "4 N at 1.960, 3 Al at 2.197, 3 Al at 2.247", "bader_charge_e": -0.12, "gap_on_a_mesh_that_misses_the_band_edges_eV": 5.19}}, {"height_ang": 2.32, "segregation_energy_eV": {"r2SCAN": -0.005, "HSE06": -0.005, "PBEsol": -0.003}, "r2SCAN": {"neighbours_ang": "3 Al at 1.992, 3 N at 2.146, 3 N at 2.272", "bader_charge_e": -0.11, "gap_on_a_mesh_that_misses_the_band_edges_eV": 5.23}}, {"height_ang": 12.29, "role": "the reference", "stands_at_eV": 0.0, "r2SCAN": {"neighbours_ang": "3 Al at 1.993, 3 N at 2.143, 3 N at 2.268", "bader_charge_e": -0.11, "gap_on_a_mesh_that_misses_the_band_edges_eV": 5.25}}], "relaxation_volume_at_the_reference_from_the_cell's_pressure_r2SCAN_ang3": 3.1, "clean_fault_r2SCAN": {"energy_mJ_per_m2": 105, "expansion_along_the_normal_ang": 0.036, "volume_for_each_site_ang3": 10.42}, "perfect_crystal_r2SCAN": {"space_group": "P6_3mc (186)", "unstrained_cell_to_which_the_indices_refer": {"a_ang": 3.107, "b_ang": 3.107, "c_ang": 4.979, "alpha": 90.0, "beta": 90.0, "gamma": 120.0}, "bulk_modulus_at_fixed_shape_and_sites_GPa": 211, "unstrained_gap_eV": 4.91}, "structures_r2SCAN": {"about": "The atoms are those nearest the guest, in Å from it, with z along the fault's normal.", "cell_ang": [[9.321, -5.382, 0.0], [0.0, 10.763, 0.0], [-1.554, 0.897, 27.42]], "at_a_height_of_-0.3_ang": ["He 0.000 0.000 0.000", "Al 0.000 0.000 1.912", "Al -1.594 -0.920 -0.678", "Al 0.000 1.840 -0.678", "Al 1.594 -0.920 -0.678", "N -1.565 0.903 -1.262", "N 1.565 0.903 -1.262", "N 0.000 -1.807 -1.262", "N -1.567 -0.904 1.266", "N 0.000 1.809 1.266", "N 1.566 -0.904 1.266"], "at_the_reference": ["He 0.000 0.000 0.000", "Al -1.585 -0.915 -0.789", "Al 0.000 1.830 -0.789", "Al 1.585 -0.915 -0.789", "N -1.574 -0.909 1.136", "N 0.000 1.817 1.136", "N 1.574 -0.909 1.136", "N 0.000 -1.805 -1.373", "N 1.563 0.902 -1.373", "N -1.563 0.902 -1.373", "Al -1.563 0.903 1.730", "Al 0.000 -1.805 1.730", "Al 1.564 0.903 1.730"]}, "run_times": ["r²SCAN relaxation of the perfect crystal, in the DFT code (4 atoms): 10 s on 8 vCPUs (AMD EPYC).", "r²SCAN relaxation of a fault, with single points of it and of the perfect crystal, in the DFT code (22 atoms): 43 s on 16 vCPUs (AMD EPYC).", "a search of a guest's sites and forms on the learned potential PET-MAD (264 atoms): 202 s on 16 vCPUs (Intel Xeon).", "r²SCAN runs of the wide cell without a guest, in the DFT code, 2 runs (264 atoms): 40 to 72 s each on 16 vCPUs (AMD EPYC, Intel Xeon).", "r²SCAN relaxation and single point of a guest at one site, in the DFT code, 7 runs (265 atoms): 185 to 604 s each on 16 vCPUs (AMD EPYC, Intel Xeon).", "HSE06 single points on r²SCAN's structures, in the DFT code (265 atoms): 1,696 s on 32 vCPUs (Intel Xeon).", "PBEsol search for the perfect crystal's volume, in the DFT code (4 atoms): 4 s on 8 vCPUs (AMD EPYC).", "PBEsol single points on r²SCAN's structures, in the DFT code, 3 runs (265 atoms): 142 to 208 s each on 16 vCPUs (AMD EPYC 9755, Intel Xeon 6975P-C, Intel Xeon Platinum 8488C)."]}